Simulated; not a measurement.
{"formula": "Ni3C", "space_group": "P6_322", "property": "Bader charges", "method": {"name": "r²SCAN, with Bader's analysis of the density", "program": "our DFT code", "known_error": "In our tests on over 100 crystals, our DFT code's and VASP's mean charges of an element differed by 0.01 e in the median, and by about 0.3 e at most, in perchlorates, where our DFT code's match a calculation with all the electrons."}, "notes": ["A Bader charge is not an oxidation state: in a salt it's usually smaller, and in an alloy it also counts how the atoms share the space.", "Our own script averages the atoms' charges, and gives any maximum of the density on a bond between two like atoms of a non-metal or metalloid to those atoms.", "Electrons between the atoms, as in an electride, count as an atom's unless the density has a maximum there."], "structure": {"cell": {"a": 4.538, "c": 4.285}, "sites": [["Ni", "6g", 0.324, 0, 0], ["C", "2c", "1/3", "2/3", 0.25]], "relaxed_in": "r²SCAN", "starting_structure": "a guess, made by putting other elements into another crystal's structure, and relaxing or resizing it with learned potentials"}, "values": {"mean_charges_e": {"Ni": 0.31, "C": -0.92}, "mean_basin_volumes_Å3": {"Ni": 10.2, "C": 7.6}}, "ground_state": {"method": "r²SCAN", "program": "our DFT code", "energy_above_hull_meV_per_atom": 78, "magnetic_order": "none"}, "run_times": {"this_property": ["Our DFT code, r²SCAN single point with Bader charges (8 atoms, 1,452 k-points): 34 s on 4 vCPUs (AMD EPYC)."]}}